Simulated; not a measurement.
{"material": "Pm-3m YMg(110) on Pn-3m Cu₂O(110)", "family": "metals on semiconductors and insulators", "design": {"substrate": "Cu2O", "film": "YMg", "fit": 1}, "method": "One abrupt interface between two stoichiometric slabs in vacuum, at 0 K, with the film strained to the substrate. Indices are on the axes of each space group's standard setting. Each crystal was relaxed beforehand in r²SCAN+rVV10 in VASP. The learned potential PET-MAD ranked its faces and endings, and with D3 chose the arrangement, and but for magnetic metals and some other magnets set the film's thinning and inner displacements and each slab's far face, which DFT holds as they are. r²SCAN+rVV10 in our DFT code (PAW, 480 eV, dipole correction) relaxed up to 6 Å on each side of the interface, and the same atoms of each slab alone, for up to three pairs of endings. The values are those of the pair with the highest work of separation less the cost of its two cuts, which is the potential's less what the bare slabs gain in DFT. Band edges are those of the unstrained bulk crystals in HSE06, plus any spin–orbit shift from r²SCAN in VASP, lined up by the atoms' potentials in each slab's middle, and followed to the interface along any field there.", "check_against_measurements": {"summary": "The barriers were compared with published measurements on 249 pairs, whatever face was measured and with a pair's two barriers related by its measured gap, and were 0.45 eV off for electrons and 0.53 for holes (root mean square), with the largest misses on wide gaps. Their differences between two substrates under one metal beat predicting none, though for electrons only narrowly without the gaps of over 5 eV, but those between two metals on one substrate didn't: they were 0.44 eV off against 0.38, though 70% of those measured at 0.2 eV or more had the right sign. The works were compared with those of 62 pairs, mostly from liquid drops on ceramics or glass and then raised by 28% (the median by which the solid metals' calculated surface energies exceed their liquids' measured surface tensions), and were 0.76 J/m² too high on average, most of all on nitrides, SiC and diamond, and their differences were worse than predicting none (1.04 against 0.54 J/m²). The dipole is unchecked. Where two metals' barriers were calculated to differ by 0.65 eV or more, the measured difference was typically a third of that, so a ranking of metals is the calculation's, and may not hold in real contacts. The 25 electron barriers that were calculated at 0.6 eV or less, with 1.5 eV or more for holes, were 0.5 eV too low on average. About a fifth of the library was added after this comparison: most of its magnets, ordered alloys and semimetals, every crystal of over 24 atoms, and those with Pr, Nd or a noble gas. Eleven electron barriers with those metals, seven of them Cr's, were then 0.77 eV off, or 0.43 without Cr on BN, which was 2.2 eV too low. Three more were stopped unfinished.", "properties": {"electron barrier": {"bar": "missed, with an error in a change of substrate of 0.63 eV, against a bar of 0.40 and 1.31 for predicting no change", "least_change_taken_as_resolved": "0.65 eV"}, "hole barrier": {"bar": "missed, with an error in a change of substrate of 0.80 eV, against a bar of 0.40 and 1.71 for predicting no change", "least_change_taken_as_resolved": "0.8 eV"}}, "failed": {"a barrier's change between two metals on one substrate": "an error of 0.44 eV, against a bar of 0.40 and 0.38 for predicting no change", "work of separation": "an error in a change of 1.04 J/m², against a bar of 0.45 and 0.54 for predicting no change"}}, "known_limit": "Against measurements of liquid metals on crystals with a gap, this method's works of separation did worse than predicting no change. They are those of ideal, clean faces, and can be many times the measured ones, above all on diamond, SiC and nitrides.", "warnings": ["Nothing tests how far the two crystals would react in time, or whether this interface could be grown. Other faces, endings or oxygen contents can give very different values."], "caution": "Some of these results are doubtful; see the notes after them.", "substrate": {"formula": "Cu2O", "space_group": "Pn-3m", "lattice_lengths_A": [4.24, 4.24, 4.24], "face": "(110)", "cells_in_the_ending": 1, "outer_planes_before_relaxing": "Cu, Cu₂O₂ at 1.5 Å, Cu₂ at 3.0 Å (the cut goes through a plane of Cu₂, and leaves it partly filled, with Cu)", "on_the_relaxed_bare_face": "each element's outermost atom lies at a depth of 0.0 Å for Cu and 0.5 Å for O", "hse06_gap_eV": 1.95, "r2scan_rvv10_gap_without_spin_orbit_coupling_eV": 0.79, "spin_orbit_coupling_included": true, "bare_ionisation_energy_eV": 5.33, "bare_electron_affinity_eV": 3.38}, "film": {"formula": "YMg", "space_group": "Pm-3m", "lattice_lengths_A": [3.802, 3.802, 3.802], "face": "(110)", "cells_in_the_ending": 1, "outer_planes_before_relaxing": "YMg, YMg at 2.7 Å", "on_the_relaxed_bare_face": "each element's outermost atom lies at a depth of 0.0 Å for Mg and 0.4 Å for Y", "note": "The lattice lengths are the unstrained crystal's, and the bare levels the strained film's.", "bare_work_function_eV": 3.89}, "fit": "4 cells of YMg(110) on 3 of Cu₂O(110), with [001] along [1-11], in 76.3 Å² and 184 atoms; the film is strained by −3.4% and −3.4% in the plane and +1.4% along its normal", "values": {"electron_barrier_eV": 0.36, "hole_barrier_eV": 1.6, "work_of_separation_J_per_m2": 2.64, "shortest_distance_across_A": 2.07, "interface_dipole_eV": 0.15}, "standard_errors": {"electron_barrier_eV": 0.2, "hole_barrier_eV": 0.2, "interface_dipole_eV": 0.2}, "definitions": {"electron_barrier_eV": "The substrate's conduction edge less the Fermi level.", "hole_barrier_eV": "The Fermi level less the substrate's valence edge.", "work_of_separation_J_per_m2": "The energy to part the interface into two relaxed slabs, with the film still strained.", "shortest_distance_across_A": "The shortest distance between an atom of the substrate and one of the film.", "interface_dipole_eV": "How far joining raises the film's levels against the substrate's, from where a common vacuum level puts them.", "standard_errors": "Rough allowances for tied endings, a field in a slab, charge in r²SCAN's bands or a semimetal's gap on the k-mesh. They aren't statistical, and leave out the method's own error."}, "search": ["the learned potential PET-MAD, with D3's dispersion, relaxed 32 placings, and has a work of separation of 2.75 J/m² for this one", "Cu₂O ends, before relaxing and in one cell of its face, in Cu, Cu₂O₂ at 1.5 Å, Cu₂ at 3.0 Å (the cut goes through a plane of Cu₂, and leaves it partly filled, with Cu)", "YMg ends, before relaxing and in one cell of its face, in YMg, YMg at 2.7 Å"], "other_endings": [], "bonding": "shortest distance across 2.07 Å (Mg–O, the film's atom first); contacts within 1.17 times their covalent radii and 0.7 Å of both atoms' shortest: Mg–O 1.3 per nm² at 2.07 Å, Y–O 5.2 per nm² at 2.14–2.34 Å, Mg–Cu 7.9 per nm² at 2.33–2.92 Å, Y–Cu 11.8 per nm² at 2.70–2.98 Å", "structure": {"cell_A": [[4.24, 5.996, 0.0], [-8.48, 5.996, 0.0], [0.0, 0.0, 50.4]], "symbols": "Cu Cu Cu O O Cu Cu Cu Cu O O Cu Cu Cu Cu O O Cu Cu Cu Cu O O Cu Cu Cu Cu O O Cu Cu Cu Cu O O Cu Cu Cu Cu O O Cu Cu Cu Cu O O Cu Cu Cu Cu O O Cu Cu Cu Cu O O Cu Cu Cu Cu O O Cu Cu Cu Cu O O Cu Cu Cu Cu O O Cu Cu Cu Cu O O Cu Cu Cu Cu O O Cu Cu Cu Cu O O Cu Cu Cu Cu O O Cu Cu Cu Cu O O Cu Cu Cu Cu O O Cu Cu Cu Cu O O Cu Cu Cu Cu O O Cu Cu Cu Cu O O Cu Cu Cu Cu O O Cu Cu Cu Cu O O Cu Y Mg Y Mg Y Mg Y Mg Y Mg Y Mg Y Mg Y Mg Y Mg Y Mg Y Mg Y Mg Y Mg Y Mg Y Mg Y Mg Y Mg Y Mg Y Mg Y Mg", "substrate_atoms": 144, "positions_from_the_learned_potential_A": [[-2.42, 9.0, 7.66], [-5.12, 4.6, 8.48], [-0.88, 7.41, 8.48], [-4.19, 9.0, 8.32], [-1.99, 6.0, 8.35], [-3.1, 6.0, 9.79], [-3.32, 8.99, 9.98], [-1.0, 7.51, 11.34], [-5.24, 4.49, 11.33], [-4.19, 6.0, 11.29], [-2.09, 9.0, 11.36], [-3.18, 8.99, 12.82], [-3.18, 6.0, 12.82], [-5.3, 4.5, 14.31], [-1.06, 7.49, 14.31], [-4.24, 8.99, 14.31], [-2.12, 6.0, 14.31], [-3.18, 6.0, 15.81], [-3.18, 8.99, 15.81], [-1.06, 7.49, 17.31], [-5.3, 4.5, 17.31], [-4.24, 6.0, 17.31], [-2.12, 8.99, 17.31], [-3.18, 8.99, 18.81], [-3.18, 6.0, 18.81], [-5.3, 4.5, 20.31], [-1.06, 7.49, 20.31], [-4.24, 8.99, 20.31], [-2.12, 6.0, 20.31], [-3.18, 6.0, 21.81], [-3.18, 8.99, 21.81], [-1.06, 7.49, 23.31], [-5.3, 4.5, 23.31], [-4.24, 6.0, 23.31], [-2.12, 8.99, 23.31], [-3.18, 8.99, 24.81], [-3.18, 6.0, 24.81], [-5.28, 4.5, 26.14], [-1.03, 7.45, 26.3], [-4.24, 9.11, 26.28], [-1.98, 5.9, 26.2], [-3.26, 5.87, 27.5], [-3.3, 8.94, 27.85], [-1.47, 7.33, 29.07], [-5.55, 4.21, 29.18], [-4.68, 5.76, 28.64], [-2.5, 8.83, 29.51], [-5.05, 4.62, 31.61], [1.82, 3.0, 7.66], [-5.12, 10.59, 8.48], [-5.12, 7.41, 8.48], [0.05, 3.0, 8.32], [-6.23, 6.0, 8.35], [-7.34, 6.0, 9.79], [0.92, 3.0, 9.98], [-5.24, 7.51, 11.34], [-5.24, 10.48, 11.33], [-8.43, 6.0, 11.29], [-6.33, 9.0, 11.36], [1.06, 3.0, 12.82], [-7.42, 6.0, 12.82], [-5.3, 10.49, 14.31], [-5.3, 7.49, 14.31], [-0.0, 3.0, 14.31], [-6.36, 6.0, 14.31], [-7.42, 6.0, 15.81], [1.06, 3.0, 15.81], [-5.3, 7.49, 17.31], [-5.3, 10.49, 17.31], [0.0, 0.0, 17.31], [2.12, 3.0, 17.31], [1.06, 3.0, 18.81], [-7.42, 6.0, 18.81], [-5.3, 10.49, 20.31], [-5.3, 7.49, 20.31], [-0.0, 3.0, 20.31], [-6.36, 6.0, 20.31], [-7.42, 6.0, 21.81], [1.06, 3.0, 21.81], [-5.3, 7.49, 23.31], [-5.3, 10.49, 23.31], [0.0, 0.0, 23.31], [2.12, 3.0, 23.31], [1.06, 3.0, 24.81], [-7.42, 6.0, 24.81], [3.19, 4.63, 26.34], [-5.26, 7.58, 26.19], [0.15, 2.92, 26.42], [-6.27, 6.05, 26.2], [-7.35, 6.13, 27.68], [1.32, 3.1, 27.86], [-5.34, 7.45, 28.93], [-4.98, 10.71, 28.97], [-8.11, 6.19, 29.33], [-6.0, 9.14, 29.34], [1.39, 5.1, 30.23], [-2.42, 3.0, 7.66], [-0.88, 4.6, 8.48], [-0.88, 1.41, 8.48], [-4.19, 3.0, 8.32], [2.24, 6.0, 8.35], [1.14, 6.0, 9.79], [-3.32, 3.0, 9.98], [-1.0, 1.52, 11.34], [-1.0, 4.49, 11.33], [0.05, 6.0, 11.29], [-2.09, 3.0, 11.36], [-3.18, 3.0, 12.82], [1.06, 6.0, 12.82], [-1.06, 4.5, 14.31], [-1.06, 1.5, 14.31], [-4.24, 3.0, 14.31], [2.12, 6.0, 14.31], [1.06, 6.0, 15.81], [-3.18, 3.0, 15.81], [-1.06, 1.5, 17.31], [-1.06, 4.5, 17.31], [-0.0, 6.0, 17.31], [-2.12, 3.0, 17.31], [-3.18, 3.0, 18.81], [1.06, 6.0, 18.81], [-1.06, 4.5, 20.31], [-1.06, 1.5, 20.31], [-4.24, 3.0, 20.31], [2.12, 6.0, 20.31], [1.06, 6.0, 21.81], [-3.18, 3.0, 21.81], [-1.06, 1.5, 23.31], [-1.06, 4.5, 23.31], [-0.0, 6.0, 23.31], [-2.12, 3.0, 23.31], [-3.18, 3.0, 24.81], [1.06, 6.0, 24.81], [-0.94, 4.39, 26.33], [-1.01, 1.48, 26.32], [-0.03, 8.98, 26.28], [2.04, 6.07, 26.38], [0.85, 5.96, 27.82], [-3.21, 2.8, 27.76], [-1.22, 1.11, 30.06], [-1.31, 4.28, 29.07], [-0.3, 5.86, 29.32], [-2.16, 2.62, 29.24], [-3.37, 5.61, 30.09], [-3.09, 3.11, 42.56], [0.1, 3.1, 42.74], [-0.98, 1.61, 40.02], [-2.03, 4.61, 39.91], [-3.1, 3.11, 37.26], [0.08, 3.11, 37.26], [-0.92, 1.62, 34.73], [-2.13, 4.55, 34.33], [-3.04, 2.92, 31.19], [-0.02, 2.94, 32.07], [-7.33, 6.1, 42.56], [-4.14, 6.1, 42.74], [-5.22, 4.6, 40.02], [-6.27, 7.6, 39.91], [-7.34, 6.11, 37.26], [-4.16, 6.11, 37.26], [-5.29, 4.58, 34.46], [-6.23, 7.61, 34.33], [-7.37, 6.03, 31.34], [-3.96, 6.54, 32.32], [-0.97, 6.1, 42.56], [2.22, 6.1, 42.74], [1.14, 4.6, 40.02], [0.09, 7.6, 39.91], [-0.98, 6.11, 37.26], [2.2, 6.11, 37.26], [1.06, 4.58, 34.65], [0.19, 7.61, 34.31], [-0.9, 5.89, 31.56], [2.29, 6.15, 32.32], [-5.21, 9.1, 42.56], [-2.02, 9.1, 42.74], [-3.1, 7.6, 40.02], [-4.15, 10.6, 39.91], [-5.22, 9.11, 37.26], [-2.04, 9.11, 37.26], [-3.0, 7.67, 34.74], [-4.26, 10.59, 34.33], [-5.48, 9.17, 31.47], [-2.31, 8.71, 31.53]], "relaxed_positions_A": [[-2.42, 9.0, 7.66], [-5.12, 4.6, 8.48], [-0.88, 7.41, 8.48], [-4.19, 9.0, 8.32], [-1.99, 6.0, 8.35], [-3.1, 6.0, 9.79], [-3.32, 8.99, 9.98], [-1.0, 7.51, 11.34], [-5.24, 4.49, 11.33], [-4.19, 6.0, 11.29], [-2.09, 9.0, 11.36], [-3.18, 8.99, 12.82], [-3.18, 6.0, 12.82], [-5.3, 4.5, 14.31], [-1.06, 7.49, 14.31], [-4.24, 8.99, 14.31], [-2.12, 6.0, 14.31], [-3.18, 6.0, 15.81], [-3.18, 8.99, 15.81], [-1.06, 7.49, 17.31], [-5.3, 4.5, 17.31], [-4.24, 6.0, 17.31], [-2.12, 8.99, 17.31], [-3.18, 8.99, 18.81], [-3.18, 6.0, 18.81], [-5.3, 4.5, 20.31], [-1.06, 7.49, 20.31], [-4.24, 8.99, 20.31], [-2.12, 6.0, 20.31], [-3.18, 6.0, 21.81], [-3.18, 8.99, 21.81], [-1.06, 7.49, 23.31], [-5.3, 4.5, 23.31], [-4.24, 6.0, 23.31], [-2.12, 8.99, 23.31], [-3.18, 8.99, 24.81], [-3.18, 6.0, 24.81], [-5.3, 4.49, 26.2], [-1.0, 7.46, 26.26], [-4.26, 9.11, 26.27], [-1.91, 5.88, 26.15], [-3.18, 5.84, 27.46], [-3.29, 8.99, 27.82], [-1.38, 7.37, 29.06], [-5.52, 4.25, 29.1], [-4.6, 5.76, 28.58], [-2.45, 8.85, 29.44], [-5.11, 4.68, 31.53], [1.82, 3.0, 7.66], [-5.12, 10.59, 8.48], [-5.12, 7.41, 8.48], [0.05, 3.0, 8.32], [-6.23, 6.0, 8.35], [-7.34, 6.0, 9.79], [0.92, 3.0, 9.98], [-5.24, 7.51, 11.34], [-5.24, 10.48, 11.33], [-8.43, 6.0, 11.29], [-6.33, 9.0, 11.36], [1.06, 3.0, 12.82], [-7.42, 6.0, 12.82], [-5.3, 10.49, 14.31], [-5.3, 7.49, 14.31], [0.0, 3.0, 14.31], [-6.36, 6.0, 14.31], [-7.42, 6.0, 15.81], [1.06, 3.0, 15.81], [-5.3, 7.49, 17.31], [-5.3, 10.49, 17.31], [0.0, 0.0, 17.31], [2.12, 3.0, 17.31], [1.06, 3.0, 18.81], [-7.42, 6.0, 18.81], [-5.3, 10.49, 20.31], [-5.3, 7.49, 20.31], [0.0, 3.0, 20.31], [-6.36, 6.0, 20.31], [-7.42, 6.0, 21.81], [1.06, 3.0, 21.81], [-5.3, 7.49, 23.31], [-5.3, 10.49, 23.31], [0.0, 0.0, 23.31], [2.12, 3.0, 23.31], [1.06, 3.0, 24.81], [-7.42, 6.0, 24.81], [3.17, 4.63, 26.33], [-5.26, 7.56, 26.19], [0.19, 2.9, 26.44], [-6.28, 6.03, 26.2], [-7.32, 6.16, 27.71], [1.34, 3.07, 27.9], [-5.27, 7.42, 28.93], [-4.96, 10.7, 29.03], [-8.17, 6.27, 29.31], [-5.94, 9.09, 29.33], [1.3, 4.92, 30.32], [-2.42, 3.0, 7.66], [-0.88, 4.6, 8.48], [-0.88, 1.41, 8.48], [-4.19, 3.0, 8.32], [2.24, 6.0, 8.35], [1.14, 6.0, 9.79], [-3.32, 3.0, 9.98], [-1.0, 1.52, 11.34], [-1.0, 4.49, 11.33], [0.05, 6.0, 11.29], [-2.09, 3.0, 11.36], [-3.18, 3.0, 12.82], [1.06, 6.0, 12.82], [-1.06, 4.5, 14.31], [-1.06, 1.5, 14.31], [-4.24, 3.0, 14.31], [2.12, 6.0, 14.31], [1.06, 6.0, 15.81], [-3.18, 3.0, 15.81], [-1.06, 1.5, 17.31], [-1.06, 4.5, 17.31], [0.0, 6.0, 17.31], [-2.12, 3.0, 17.31], [-3.18, 3.0, 18.81], [1.06, 6.0, 18.81], [-1.06, 4.5, 20.31], [-1.06, 1.5, 20.31], [-4.24, 3.0, 20.31], [2.12, 6.0, 20.31], [1.06, 6.0, 21.81], [-3.18, 3.0, 21.81], [-1.06, 1.5, 23.31], [-1.06, 4.5, 23.31], [0.0, 6.0, 23.31], [-2.12, 3.0, 23.31], [-3.18, 3.0, 24.81], [1.06, 6.0, 24.81], [-0.9, 4.36, 26.32], [-1.0, 1.49, 26.35], [-0.0, 8.99, 26.3], [2.03, 6.08, 26.39], [0.94, 5.95, 27.9], [-3.25, 2.78, 27.83], [-1.49, 0.91, 30.03], [-1.27, 4.23, 29.14], [-0.32, 5.84, 29.29], [-2.19, 2.62, 29.29], [-3.33, 5.65, 30.08], [-3.13, 3.11, 42.68], [0.06, 3.11, 42.85], [-1.02, 1.62, 40.14], [-2.07, 4.62, 40.03], [-3.14, 3.12, 37.37], [0.04, 3.12, 37.37], [-0.97, 1.65, 34.8], [-2.17, 4.61, 34.39], [-3.04, 2.97, 31.26], [-0.0, 2.99, 32.09], [-7.37, 6.11, 42.68], [-4.18, 6.11, 42.85], [-5.26, 4.61, 40.14], [-6.31, 7.61, 40.03], [-7.38, 6.12, 37.37], [-4.2, 6.12, 37.37], [-5.35, 4.59, 34.46], [-6.28, 7.63, 34.38], [-7.49, 6.04, 31.33], [-3.91, 6.49, 32.38], [-1.01, 6.11, 42.68], [2.17, 6.11, 42.85], [1.1, 4.61, 40.14], [0.05, 7.61, 40.03], [-1.02, 6.12, 37.37], [2.16, 6.12, 37.37], [1.02, 4.6, 34.8], [0.13, 7.61, 34.36], [-0.9, 5.94, 31.55], [2.22, 6.12, 32.37], [-5.25, 9.11, 42.68], [-2.06, 9.11, 42.85], [-3.14, 7.61, 40.14], [-4.19, 10.61, 40.03], [-5.26, 9.12, 37.37], [-2.08, 9.12, 37.37], [-3.05, 7.71, 34.83], [-4.32, 10.62, 34.36], [-5.48, 9.11, 31.49], [-2.34, 8.74, 31.5]], "largest_force_eV_per_A": 0.048}, "notes_on_the_results": {"warnings": ["Cu₂O's bare levels, and so the dipole, are those of its partly filled plane, and may be far from a real surface's. So may the line-up, where the crystals hardly bond.", "The Fermi level has reached r²SCAN's own conduction band, whose carriers hold it back, so the barriers are less sure. The edges are read just behind the relaxed atoms.", "The joined cell has rearranged, moving an atom of Cu in Cu₂O by 2.8 Å, and another search could end elsewhere.", "The crystals have begun to react or mix, and the values include that. These atoms have lost at least half of their shortest bonds to their own crystal, and are bonded to the other: 1 Cu of Cu₂O (from O to Mg).", "Alone, the slab of Cu₂O has rearranged, moving an atom of Cu by 2.9 Å, much as in the joined cell. Its bare levels are that slab's, and the work is measured against it."]}, "run_times": ["structure search with the learned potential PET-MAD and D3 (184 atoms): 660 s on 16 vCPUs (AMD EPYC).", "r²SCAN+rVV10 potentials and edges of a bulk crystal in our DFT code (6 atoms): 6 s on 16 vCPUs (AMD EPYC).", "HSE06 band edges of a bulk crystal in our DFT code (6 atoms): 9 s on 16 vCPUs (AMD EPYC).", "r²SCAN+rVV10 relaxation of a slab in our DFT code, 3 runs (40 to 184 atoms): 27 to 508 s each on 16 vCPUs (AMD EPYC, Intel Xeon).", "r²SCAN+rVV10 single point of a slab in our DFT code (184 atoms): 569 s on 60 vCPUs (Intel Xeon).", "r²SCAN+rVV10 single point of a slab in our DFT code, 2 runs (40 to 144 atoms): 18 to 257 s each on 16 vCPUs (AMD EPYC)."]}